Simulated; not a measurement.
{"series": "Adsorption of HCOOH on H-ended (100) faces", "what_changes": "the semiconductor", "about": "These values are gathered from the members' own records, and the series may have further members that aren't given here. A pair of members is compared in the methods that have both. The methods disagree on it if two put it in opposite orders, each by more than any stated margin, and it's otherwise too close to tell if one is within that margin. Signs are counted likewise. A percentage is null where the mean size is within the margin. Agreement between methods doesn't show that they're right.", "quantities": [{"quantity": "adsorption energy, in eV", "methods_and_checks": ["Plane-wave PAW DFT, with one adsorbate in a periodic slab's cell. A learned potential proposed the poses, r²SCAN+rVV10 relaxed the best, and the other functionals took its lowest structure, which they relaxed again on metals and left as it was elsewhere, so another form may be lower in them. Each value is for the lowest structure found in which the adsorbate stays whole, counted from the clean slab and the free adsorbate, and is negative for binding. A member that reacted in every start, or in effect in its lowest structure, is missing. Reactions weren't searched for and no barrier was calculated, so a member with no remark on a lower product may be only metastable too. Members can also differ in their cell, as each one's coverage shows, and unlike surfaces in their slab's thickness and in how fully they're ended."], "members": [{"member": "diamond(100)-(2×1), with one H on each dimer atom", "note": "1.0 per nm²; no bond to the surface; its class is unchecked against measurements", "r²SCAN+rVV10": -0.27, "rev-vdW-DF2": -0.2, "RPBE-D3": -0.25, "HSE06-D3": -0.24, "ωB97M-V": -0.28}, {"member": "Si(100)-(2×1), with one H on each dimer atom", "note": "0.8 per nm²; no bond to the surface; the search also met a lower product of a reaction, at -1.14 eV in r²SCAN+rVV10; its class is unchecked against measurements", "r²SCAN+rVV10": -0.31, "rev-vdW-DF2": -0.28, "RPBE-D3": -0.22, "HSE06-D3": -0.31, "ωB97M-V": -0.36}, {"member": "Si₀.₅Ge₀.₅(100)-(2×1), with one H on each dimer atom", "note": "0.8 per nm²; no bond to the surface; the search also met a lower product of a reaction, at -1.10 eV in r²SCAN+rVV10; its class is unchecked against measurements", "r²SCAN+rVV10": -0.33, "rev-vdW-DF2": -0.29, "RPBE-D3": -0.25, "HSE06-D3": -0.33, "ωB97M-V": -0.37}, {"member": "Ge(100)-(2×1), with one H on each dimer atom", "note": "0.8 per nm²; no bond to the surface; its class is unchecked against measurements", "r²SCAN+rVV10": -0.34, "rev-vdW-DF2": -0.29, "RPBE-D3": -0.26, "HSE06-D3": -0.34, "ωB97M-V": -0.37}], "agreement": {"margin": 0.05, "all methods": {"on_each_member's_sign": {"agree": 4, "disagree": 0}, "on_each_pair's_order": {"agree": 0, "disagree": 0, "too_close_to_tell": 6}}, "rev-vdW-DF2 against r²SCAN+rVV10": {"on_each_member's_sign": {"agree": 4, "disagree": 0}, "on_each_pair's_order": {"agree": 2, "disagree": 0, "too_close_to_tell": 4}, "mean_difference": 0.0475, "mean_absolute_difference_as_percent_of_the_mean_size": 15.2, "mean_absolute_difference_in_changes_between_members_as_percent_of_their_mean_size": null}, "RPBE-D3 against r²SCAN+rVV10": {"on_each_member's_sign": {"agree": 4, "disagree": 0}, "on_each_pair's_order": {"agree": 0, "disagree": 0, "too_close_to_tell": 6}, "mean_difference": 0.0675, "mean_absolute_difference_as_percent_of_the_mean_size": 21.6, "mean_absolute_difference_in_changes_between_members_as_percent_of_their_mean_size": null}, "HSE06-D3 against r²SCAN+rVV10": {"on_each_member's_sign": {"agree": 4, "disagree": 0}, "on_each_pair's_order": {"agree": 2, "disagree": 0, "too_close_to_tell": 4}, "mean_difference": 0.0075, "mean_absolute_difference_as_percent_of_the_mean_size": 2.4, "mean_absolute_difference_in_changes_between_members_as_percent_of_their_mean_size": null}, "ωB97M-V against r²SCAN+rVV10": {"on_each_member's_sign": {"agree": 4, "disagree": 0}, "on_each_pair's_order": {"agree": 2, "disagree": 0, "too_close_to_tell": 4}, "mean_difference": -0.0325, "mean_absolute_difference_as_percent_of_the_mean_size": 10.4, "mean_absolute_difference_in_changes_between_members_as_percent_of_their_mean_size": null}}}]}